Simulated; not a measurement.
{"film": "amorphous In–Zn oxide (In:Zn = 1:3)", "defect": "an added H₂ molecule", "series": "H₂ molecules in amorphous In–Zn oxide (In:Zn = 1:3), from site to site", "method": "Plane-wave PAW DFT in our DFT code, at the one k-point (¼, ¼, ¼) and at the film's own fixed lattice. r²SCAN found the structures, with the middle of a smooth cutoff at 330 eV in the searches and then at 540 eV. HSE06, DD-PBE0 and HISS are single points at those structures, at 510 eV. DD-PBE0 has 1/ε∞ = 0.252 of exact exchange, by the film's calculated ε∞, and HISS is a double range-separated hybrid. An even number of electrons was relaxed without spin, and then tested for a lower magnetic state in r²SCAN, but in the hybrids only at saddles with a narrow gap. \"HSE06, relaxed\" is no single point, but has each structure converged again in HSE06. At each charge DFT relaxed starting structures about the site, and for a full shell that stayed there a learned potential proposed more. The lowest form at the site was taken, which needn't be the lowest in the cell. Where hops were searched, it then settled, step by step, into any lower minimum that it reaches with its electrons kept, either over less than 0.2 eV or, if that minimum is no hop away, by a way no higher than its lowest hop. Values are for the settled form unless they say otherwise. Only intact H₂ was searched, and a split pair may lie lower. Its turning is treated as a harmonic vibration, which is crude in a wide void. A hop moves an O or H by over 1.5 Å to another site, or changes what an H is bonded to. It keeps any trapped electrons at every minimum and saddle on its way, and in r²SCAN has a barrier back of at least 0.15 eV. Its barrier is r²SCAN's highest saddle over the start, with no zero-point energy or correction for images. Where it has several, those within 0.1 eV of that one were tested too, and some lower ones, as where its prefactor is large. Its rate adds the waiting time over any of them that lengthens the wait by a quarter or more in some method. An untested one may still be the slowest. A rate is along that one way, and counts no time in any minimum but the start. A hop's end may fall further. A single hop may be undone, so these aren't the activation energies of diffusion. Climbing-image nudged elastic bands (NEBs) ran towards the likeliest neighbouring minima. A saddle was sought at each hump, and any that converged was relaxed down both sides, until saddles, or NEBs with no hump, joined the two ends, or a few rounds had run. The lowest hops found are given, with each sort of end in turn. Rates are from harmonic transition-state theory with quantum modes and no thermal expansion, times Skodje and Truhlar's tunnelling factor for a parabolic barrier. A prefactor is one saddle's rate divided by exp(−barrier/kT), so it includes the zero-point energy, which the barrier leaves out. Every method's rate has r²SCAN's prefactor, in which any other mode within 15 cm⁻¹ of zero counts as 15. The modes are the whole cell's, at the lower cutoff. Structures and charges are r²SCAN's. In, Ga and Zn count as bonded to O within 2.65, 2.35 and 2.5 Å, and to H within 2.45, 2.2 and 2.25. A bond to O is broken or made if it passes that by 0.15 Å on both sides. Coordinates are in Å from the O, the vacant site, the H or the middle of two H.", "film's_making": "The film is modelled by 7 cubic, periodic and stoichiometric cells of 153 atoms, with no surface and no hydrogen of their own. A learned potential cooled each from a melt, at 30 K/ps from 1,900 to 700 K, at no pressure. Most compositions were cooled more slowly, but those like this one then tend to crystallise. 3 more of this film's cells were dropped for beginning to crystallise. r²SCAN relaxed the cells to zero pressure, though a cube keeps a shear stress of about 1 GPa, and aged them: it put a vacancy (neutral, and +2) or a proton at each O, or a hydride beside each metal atom, relaxed, undid that and relaxed again, and kept any form that was over 0.04 eV lower with no O–O or metal–metal bond. A wider search can still find lower ones. A sputtered or ALD film isn't made so, and its structure may differ.", "known_errors": "At 34 sites r²SCAN's search was repeated with twice the effort and another seed. Of their 50 lowest barriers, 37 stayed within 0.05 eV. The rest moved by a median of 24%, and three several-fold, mostly as the defect began in another form. At the full cutoff and with opposite finite differences, 12 hops' r²SCAN prefactors moved by 0.08 of a decade (root mean square; 20%), but the harmonic approximation itself wasn't tested. Converged again in cells eight times as large, in r²SCAN at the lower cutoff, 61 barriers moved by 0.10 eV (root mean square; 12% of their mean), and most where the defect rearranges the film widely. Nine more had saddles whose filled level lay over r²SCAN's conduction edge or within 0.3 eV of it, and at least four of those ionised. Even with their electrons kept at the defect, the nine fell by 25% on average (17% in HSE06 at those structures), and two by over 75%. At the same structures, 31 r²SCAN barriers differed in VASP by 0.05 eV (root mean square; 6%). Against the RPA at the same structures, 36 barriers of defects with H were on average 12% lower in r²SCAN, and 7 to 8% in HSE06 and DD-PBE0, while HISS's scattered by 12%. For 24 of bare vacancies, the root mean square difference was 5% in HSE06 and DD-PBE0, 10% in r²SCAN and 14% in HISS.", "lab_check": "We found no measured barrier or rate that is known to be this defect's, so these values are unchecked. Models of films' anneals and transistors' drift that were built on like calculations have missed their tests against measurements.", "cell": {"atoms": "In18 Zn54 O81", "side_Å": 12.36, "film's_density_g/cm³": 6.03}, "site": "cell 4, site 146, an O that was chosen beside its cell's widest void", "charges": [{"charge": "0", "start": {"hydrogen_is": "H₂", "hydrogen": [{"nearest_O_Å": 1.972, "other_H_Å": 0.752, "Bader_charge_e": 0.04}, {"nearest_O_Å": 2.413, "other_H_Å": 0.752, "Bader_charge_e": -0.07}]}, "search": "33 relaxations at neighbouring places, 23 NEBs and 29 saddles", "hops": [{"hop": "from H₂ to one H on metal and a hydroxyl", "saddles_on_the_way": 1, "H_moves_Å": [1.15, 0.94], "film's_change": {"furthest_move": "O by 0.67 Å", "move_over_0.5_Å": "1 O"}, "saddle": {"its_unstable_mode_moves_most": "H", "hydrogen": [{"nearest_O_Å": 1.295, "next_O_Å": 2.51, "between_those_O_Å": 2.93, "nearest_O's_metals": "Zn at 1.91 Å (4 O), Zn at 2.03 Å (4 O), In at 2.13 Å (6 O)", "other_H_Å": 0.944, "Bader_charge_e": 0.36}, {"nearest_O_Å": 2.237, "its_metals": "In at 2.09 Å (5 O)", "other_H_Å": 0.944, "Bader_charge_e": -0.4}], "atoms_within_3.5_Å_of_the_moving_H_xyz": "H 0.00 0.00 0.00; H 0.24 -0.53 0.74; O -0.26 0.66 -1.08; Zn 1.58 0.05 -1.71; Zn 0.44 2.38 -0.63; O 1.30 -1.82 -1.14; In -2.38 0.71 -0.86; Zn -0.61 -2.37 -1.04; O -2.34 -1.43 -0.48; O -2.18 1.38 1.17; O 0.53 2.69 1.23; In 1.01 -1.28 2.53; In -0.62 1.45 2.58; O -1.05 -0.77 2.84; O 2.48 1.63 -0.99; Zn -1.99 -1.93 1.52; O 1.42 0.81 2.87", "imaginary_wavenumber_cm⁻¹": 593}, "end": {"hydrogen_is": "one H on metal and a hydroxyl", "hydrogen": [{"nearest_O_Å": 0.995, "next_O_Å": 2.53, "between_those_O_Å": 2.91, "nearest_O's_metals": "Zn at 1.96 Å (4 O), Zn at 2.15 Å (4 O), In at 2.20 Å (6 O)", "other_H_Å": 1.557, "Bader_charge_e": 0.56}, {"nearest_O_Å": 2.437, "its_metals": "In at 1.90 Å (5 O), Zn at 2.24 Å (4 O)", "other_H_Å": 1.557, "Bader_charge_e": -0.48}]}, "end_over_the_start_eV": {"r²SCAN": 0.1, "HSE06": -0.01, "DD-PBE0": -0.01, "HISS": -0.04, "HSE06, relaxed": -0.01}, "barrier_eV": {"r²SCAN": 0.31, "HSE06": 0.32, "DD-PBE0": 0.32, "HISS": 0.35, "HSE06, relaxed": 0.32}, "barrier's_range_across_methods": {"eV": 0.04, "percent_of_their_mean": 11}, "zero-point_change_eV": -0.03, "rates": {"100 °C": {"prefactor_THz": 3.7, "log10_of_the_rate_per_second": {"r²SCAN": 8.3, "HSE06": 8.2, "DD-PBE0": 8.2, "HISS": 7.8, "HSE06, relaxed": 8.2}, "range_in_decades": 0.5, "H's_rate_over_D's": 2.5}, "250 °C": {"prefactor_THz": 1.9, "log10_of_the_rate_per_second": {"r²SCAN": 9.3, "HSE06": 9.2, "DD-PBE0": 9.2, "HISS": 8.9, "HSE06, relaxed": 9.2}, "range_in_decades": 0.4, "H's_rate_over_D's": 2.2}, "400 °C": {"prefactor_THz": 1.3, "log10_of_the_rate_per_second": {"r²SCAN": 9.8, "HSE06": 9.7, "DD-PBE0": 9.7, "HISS": 9.5, "HSE06, relaxed": 9.7}, "range_in_decades": 0.3, "H's_rate_over_D's": 1.9}}}, {"hop": "from H₂ to one H on metal and a hydroxyl", "saddles_on_the_way": 1, "H_moves_Å": [1.58, 1.27], "film's_change": {"furthest_move": "Zn by 0.80 Å", "move_over_0.5_Å": "1 Zn", "bonds_broken": "1 Zn–O", "bonds_made": "1 Zn–O"}, "saddle": {"its_unstable_mode_moves_most": "H", "hydrogen": [{"nearest_O_Å": 1.238, "next_O_Å": 2.64, "between_those_O_Å": 3.06, "nearest_O's_metals": "Zn at 2.03 Å (4 O), Zn at 2.09 Å (4 O), Zn at 2.24 Å (4 O), In at 2.29 Å (6 O)", "other_H_Å": 0.956, "Bader_charge_e": 0.4}, {"nearest_O_Å": 2.187, "its_metals": "In at 1.98 Å (5 O)", "other_H_Å": 0.956, "Bader_charge_e": -0.41}], "atoms_within_3.5_Å_of_the_moving_H_xyz": "H 0.00 0.00 0.00; H -0.44 0.44 0.72; O 0.41 -0.52 -1.04; Zn -1.55 -1.23 -1.17; Zn 0.65 1.36 -1.77; In 0.22 -0.07 2.52; O 1.99 -0.73 1.57; Zn 1.86 -1.88 -0.01; O -1.15 2.12 -1.67; O -1.91 -2.35 0.46; O -3.15 -0.19 -0.55; Zn -2.79 -0.69 1.46; O -1.85 0.48 2.78; O 1.67 2.86 -1.00", "imaginary_wavenumber_cm⁻¹": 607}, "end": {"hydrogen_is": "one H on metal and a hydroxyl", "hydrogen": [{"nearest_O_Å": 0.975, "next_O_Å": 2.08, "between_those_O_Å": 3.04, "nearest_O's_metals": "Zn at 2.01 Å (4 O), Zn at 2.06 Å (4 O), In at 2.24 Å (6 O)", "other_H_Å": 2.009, "Bader_charge_e": 0.59}, {"nearest_O_Å": 2.391, "its_metals": "In at 1.86 Å (5 O), Zn at 1.97 Å (4 O)", "other_H_Å": 2.009, "Bader_charge_e": -0.46}]}, "end_over_the_start_eV": {"r²SCAN": 0.12, "HSE06": 0.02, "DD-PBE0": 0.02, "HISS": 0.0, "HSE06, relaxed": 0.03}, "barrier_eV": {"r²SCAN": 0.33, "HSE06": 0.34, "DD-PBE0": 0.34, "HISS": 0.39, "HSE06, relaxed": 0.34}, "barrier's_range_across_methods": {"eV": 0.07, "percent_of_their_mean": 19}, "zero-point_change_eV": -0.05, "rates": {"100 °C": {"prefactor_THz": 36.0, "log10_of_the_rate_per_second": {"r²SCAN": 9.1, "HSE06": 9.0, "DD-PBE0": 8.9, "HISS": 8.2, "HSE06, relaxed": 9.0}, "range_in_decades": 0.9, "H's_rate_over_D's": 2.5}, "250 °C": {"prefactor_THz": 18.0, "log10_of_the_rate_per_second": {"r²SCAN": 10.1, "HSE06": 10.0, "DD-PBE0": 9.9, "HISS": 9.5, "HSE06, relaxed": 10.0}, "range_in_decades": 0.6, "H's_rate_over_D's": 2.2}, "400 °C": {"prefactor_THz": 12.0, "log10_of_the_rate_per_second": {"r²SCAN": 10.6, "HSE06": 10.5, "DD-PBE0": 10.5, "HISS": 10.1, "HSE06, relaxed": 10.5}, "range_in_decades": 0.5, "H's_rate_over_D's": 2.0}}}, {"hop": "H₂ moves to another place", "saddles_on_the_way": 2, "H_moves_Å": [4.34, 5.25], "film's_change": {"furthest_move": "O by 0.16 Å"}, "saddle": {"its_unstable_mode_moves_most": "H", "hydrogen": [{"nearest_O_Å": 1.784, "its_metals": "Zn at 1.98 Å (3 O)", "other_H_Å": 0.774, "Bader_charge_e": 0.06}, {"nearest_O_Å": 2.182, "its_metals": "Zn at 1.95 Å (3 O)", "other_H_Å": 0.774, "Bader_charge_e": -0.07}], "atoms_within_3.5_Å_of_the_moving_H_xyz": "H 0.00 0.00 0.00; H -0.11 0.47 0.60; Zn -1.80 -0.54 0.50; O -1.34 -1.08 -1.34; O 2.39 0.13 0.19; O -0.24 1.60 1.98; Zn -0.01 -0.44 -2.61; O 1.34 1.01 -2.34; Zn 1.63 0.93 2.23; In 2.05 2.03 -0.67; In 2.17 -1.93 0.78; O -1.68 -2.25 1.30; O 0.96 -3.06 -0.57; O -3.16 0.63 0.91; Zn -2.55 0.26 -2.18; Zn 0.03 3.28 1.14; In -1.22 -3.18 -0.70", "imaginary_wavenumber_cm⁻¹": 166}, "end": {"hydrogen_is": "H₂", "hydrogen": [{"nearest_O_Å": 2.193, "other_H_Å": 0.746, "Bader_charge_e": -0.01}, {"nearest_O_Å": 2.413, "other_H_Å": 0.746, "Bader_charge_e": -0.02}]}, "end_over_the_start_eV": {"r²SCAN": 0.25, "HSE06": 0.25, "DD-PBE0": 0.25, "HISS": 0.26, "HSE06, relaxed": 0.25}, "barrier_eV": {"r²SCAN": 0.76, "HSE06": 0.72, "DD-PBE0": 0.72, "HISS": 0.64, "HSE06, relaxed": 0.72}, "barrier's_range_across_methods": {"eV": 0.12, "percent_of_their_mean": 17}, "zero-point_change_eV": 0.07, "rates": {"100 °C": {"prefactor_THz": 0.21, "log10_of_the_rate_per_second": {"r²SCAN": 1.1, "HSE06": 1.6, "DD-PBE0": 1.6, "HISS": 2.7, "HSE06, relaxed": 1.6}, "range_in_decades": 1.6, "H's_rate_over_D's": 1.3}, "250 °C": {"prefactor_THz": 0.28, "log10_of_the_rate_per_second": {"r²SCAN": 4.1, "HSE06": 4.5, "DD-PBE0": 4.5, "HISS": 5.3, "HSE06, relaxed": 4.5}, "range_in_decades": 1.2, "H's_rate_over_D's": 1.4}, "400 °C": {"prefactor_THz": 0.32, "log10_of_the_rate_per_second": {"r²SCAN": 5.8, "HSE06": 6.1, "DD-PBE0": 6.1, "HISS": 6.7, "HSE06, relaxed": 6.1}, "range_in_decades": 0.9, "H's_rate_over_D's": 1.4}}}]}], "note_on_the_runs": "A run of rough relaxations has up to four, with the time of all and the steps of the longest.", "run_times": ["rough r²SCAN relaxations of a search, in our DFT code, 9 runs (155 atoms): 69 to 433 s each on 8 vCPUs (AMD EPYC).", "rough r²SCAN bands, with their saddles and descents, in our DFT code, 23 runs (155 atoms): 263 to 1,887 s each on 8 vCPUs (AMD EPYC, Intel Xeon).", "r²SCAN saddle search and single point, in our DFT code, 3 runs (155 atoms): 206 to 223 s each on 8 vCPUs (AMD EPYC).", "single points in HSE06, DD-PBE0, HISS, with the search for lower states, in our DFT code, 6 runs (155 atoms): 33 to 46 s each on one H200.", "HSE06 saddle search and single point, in our DFT code, 3 runs (155 atoms): 22 to 26 s each on one H200.", "r²SCAN relaxation and single point, in our DFT code, 3 runs (155 atoms): 139 to 223 s each on 8 vCPUs (AMD EPYC).", "HSE06 relaxation and single point, in our DFT code, 3 runs (155 atoms): 18 to 21 s each on one H200.", "the whole cell's rough r²SCAN force constants, by finite differences, in our DFT code, 4 runs (155 atoms): 136 to 146 s each on one H200."]}